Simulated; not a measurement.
{"material": "Cmcm ScSi(010) on P4mm BaTiO₃(110)", "family": "metals on semiconductors and insulators", "design": {"substrate": "BaTiO3", "film": "ScSi", "fit": 1}, "method": "One abrupt interface between two stoichiometric slabs in vacuum, at 0 K, with the film strained to the substrate. Indices are on the axes of each space group's standard setting. Each crystal was relaxed beforehand in r²SCAN+rVV10 in VASP. The learned potential PET-MAD ranked its faces and endings, and with D3 chose the arrangement, and but for magnetic metals and some other magnets set the film's thinning and inner displacements and each slab's far face, which DFT holds as they are. r²SCAN+rVV10 in our DFT code (PAW, 480 eV, dipole correction) relaxed up to 6 Å on each side of the interface, and the same atoms of each slab alone, for up to three pairs of endings. The values are those of the pair with the highest work of separation less the cost of its two cuts, which is the potential's less what the bare slabs gain in DFT. Band edges are those of the unstrained bulk crystals in HSE06, plus any spin–orbit shift from r²SCAN in VASP, lined up by the atoms' potentials in each slab's middle, and followed to the interface along any field there.", "check_against_measurements": {"summary": "The barriers were compared with published measurements on 249 pairs, whatever face was measured and with a pair's two barriers related by its measured gap, and were 0.45 eV off for electrons and 0.53 for holes (root mean square), with the largest misses on wide gaps. Their differences between two substrates under one metal beat predicting none, though for electrons only narrowly without the gaps of over 5 eV, but those between two metals on one substrate didn't: they were 0.44 eV off against 0.38, though 70% of those measured at 0.2 eV or more had the right sign. The works were compared with those of 62 pairs, mostly from liquid drops on ceramics or glass and then raised by 28% (the median by which the solid metals' calculated surface energies exceed their liquids' measured surface tensions), and were 0.76 J/m² too high on average, most of all on nitrides, SiC and diamond, and their differences were worse than predicting none (1.04 against 0.54 J/m²). The dipole is unchecked. Where two metals' barriers were calculated to differ by 0.65 eV or more, the measured difference was typically a third of that, so a ranking of metals is the calculation's, and may not hold in real contacts. The 25 electron barriers that were calculated at 0.6 eV or less, with 1.5 eV or more for holes, were 0.5 eV too low on average. About a fifth of the library was added after this comparison: most of its magnets, ordered alloys and semimetals, every crystal of over 24 atoms, and those with Pr, Nd or a noble gas. Eleven electron barriers with those metals, seven of them Cr's, were then 0.77 eV off, or 0.43 without Cr on BN, which was 2.2 eV too low. Three more were stopped unfinished.", "properties": {"electron barrier": {"bar": "missed, with an error in a change of substrate of 0.63 eV, against a bar of 0.40 and 1.31 for predicting no change", "least_change_taken_as_resolved": "0.65 eV"}, "hole barrier": {"bar": "missed, with an error in a change of substrate of 0.80 eV, against a bar of 0.40 and 1.71 for predicting no change", "least_change_taken_as_resolved": "0.8 eV"}}, "failed": {"a barrier's change between two metals on one substrate": "an error of 0.44 eV, against a bar of 0.40 and 0.38 for predicting no change", "work of separation": "an error in a change of 1.04 J/m², against a bar of 0.45 and 0.54 for predicting no change"}}, "known_limit": "Against measurements of liquid metals on crystals with a gap, this method's works of separation did worse than predicting no change. They are those of ideal, clean faces, and can be many times the measured ones, above all on diamond, SiC and nitrides.", "warnings": ["Nothing tests how far the two crystals would react in time, or whether this interface could be grown. Other faces, endings or oxygen contents can give very different values."], "caution": "Some of these results are doubtful; see the notes after them.", "substrate": {"formula": "BaTiO3", "space_group": "P4mm", "lattice_lengths_A": [3.976, 3.976, 4.038], "face": "(110)", "cells_in_the_ending": 1, "outer_planes_before_relaxing": "O, BaTiO at 1.4 Å, O₂ at 2.8 Å (the cut goes through a plane of O₂, and leaves it partly filled, with O)", "on_the_relaxed_bare_face": "each element's outermost atom lies at a depth of 0.0 Å for O, 1.0 Å for Ba and 1.2 Å for Ti", "hse06_gap_eV": 3.28, "r2scan_rvv10_gap_without_spin_orbit_coupling_eV": 2.21, "spin_orbit_coupling_included": true, "bare_ionisation_energy_eV": 6.91, "bare_electron_affinity_eV": 3.62}, "film": {"formula": "ScSi", "space_group": "Cmcm", "lattice_lengths_A": [3.986, 9.885, 3.663], "face": "(010)", "cells_in_the_ending": 1, "outer_planes_before_relaxing": "Sc, Si at 0.6 Å, Si at 2.2 Å, Sc at 2.8 Å", "on_the_relaxed_bare_face": "each element's outermost atom lies at a depth of 0.0 Å for Sc and 0.4 Å for Si", "note": "The lattice lengths are the unstrained crystal's, and the bare levels the strained film's.", "bare_work_function_eV": 2.72}, "fit": "3 cells of ScSi(010) on 2 of BaTiO₃(110), with [100] along [001], in 45.4 Å² and 106 atoms; the film is strained by +2.3% and +1.3% in the plane and −0.4% along its normal", "values": {"electron_barrier_eV": 0.03, "hole_barrier_eV": 3.26, "work_of_separation_J_per_m2": 1.57, "shortest_distance_across_A": 1.96, "interface_dipole_eV": -0.93}, "standard_errors": {"electron_barrier_eV": 0.2, "hole_barrier_eV": 0.2, "interface_dipole_eV": 0.2}, "definitions": {"electron_barrier_eV": "The substrate's conduction edge less the Fermi level.", "hole_barrier_eV": "The Fermi level less the substrate's valence edge.", "work_of_separation_J_per_m2": "The energy to part the interface into two relaxed slabs, with the film still strained.", "shortest_distance_across_A": "The shortest distance between an atom of the substrate and one of the film.", "interface_dipole_eV": "How far joining raises the film's levels against the substrate's, from where a common vacuum level puts them.", "standard_errors": "Rough allowances for tied endings, a field in a slab, charge in r²SCAN's bands or a semimetal's gap on the k-mesh. They aren't statistical, and leave out the method's own error."}, "search": ["the learned potential PET-MAD, with D3's dispersion, relaxed 32 placings, and has a work of separation of 1.74 J/m² for this one", "BaTiO₃ ends, before relaxing and in one cell of its face, in O, BaTiO at 1.4 Å, O₂ at 2.8 Å (the cut goes through a plane of O₂, and leaves it partly filled, with O)", "ScSi ends, before relaxing and in one cell of its face, in Sc, Si at 0.6 Å, Si at 2.2 Å, Sc at 2.8 Å"], "other_endings": [], "bonding": "shortest distance across 1.96 Å (Sc–O, the film's atom first); contacts within 1.17 times their covalent radii and 0.7 Å of both atoms' shortest: Sc–O 4.4 per nm² at 1.96–1.97 Å, Sc–Ba 4.4 per nm² at 4.05–4.13 Å", "structure": {"cell_A": [[4.038, 0.0, 0.0], [0.0, 11.246, 0.0], [0.0, 0.0, 48.0]], "symbols": "O Ba Ti O O O Ba Ti O O O Ba Ti O O O Ba Ti O O O Ba Ti O O O Ba Ti O O O Ba Ti O O O Ba Ti O O O Ba Ti O O O Ba Ti O O O Ba Ti O O O Ba Ti O O O Ba Ti O O O Ba Ti O O Sc Si Si Sc Sc Si Si Sc Sc Si Si Sc Sc Si Si Sc Sc Si Si Sc Sc Si Si Sc Sc Si Si Sc Sc Si Si Sc Sc Si Si Sc", "substrate_atoms": 70, "positions_from_the_learned_potential_A": [[1.97, 1.4, 7.13], [4.04, 11.24, 8.15], [2.06, 2.59, 8.39], [3.96, 2.93, 8.31], [1.96, 4.35, 9.63], [1.98, 1.46, 9.8], [0.02, 2.79, 11.15], [2.1, 11.16, 11.1], [3.95, 11.24, 11.1], [1.97, 1.41, 12.53], [1.97, 4.22, 12.53], [0.01, 0.0, 13.93], [2.09, 2.81, 13.93], [3.95, 2.81, 13.93], [1.97, 4.22, 15.34], [1.97, 1.41, 15.34], [0.01, 2.81, 16.75], [2.09, 0.0, 16.75], [3.95, 0.0, 16.75], [1.97, 1.41, 18.15], [1.97, 4.22, 18.15], [0.01, 0.0, 19.56], [2.09, 2.81, 19.56], [3.95, 2.81, 19.56], [1.99, 4.23, 21.03], [1.98, 1.41, 21.02], [0.01, 2.83, 22.3], [2.08, 11.22, 22.38], [3.94, 0.01, 22.46], [1.96, 1.45, 23.8], [1.94, 4.38, 23.88], [4.04, 0.15, 25.38], [2.09, 2.81, 24.97], [3.94, 2.96, 25.06], [1.92, 1.9, 26.57], [1.97, 7.02, 7.13], [4.04, 5.62, 8.15], [2.06, 8.22, 8.39], [3.96, 8.55, 8.31], [1.96, 9.98, 9.63], [1.98, 7.08, 9.8], [0.02, 8.41, 11.15], [2.1, 5.54, 11.1], [3.95, 5.61, 11.1], [1.97, 7.03, 12.53], [1.97, 9.84, 12.53], [0.01, 5.62, 13.93], [2.09, 8.43, 13.93], [3.95, 8.43, 13.93], [1.97, 9.84, 15.34], [1.97, 7.03, 15.34], [0.01, 8.43, 16.75], [2.09, 5.62, 16.75], [3.95, 5.62, 16.75], [1.97, 7.03, 18.15], [1.97, 9.84, 18.15], [0.01, 5.62, 19.56], [2.09, 8.43, 19.56], [3.95, 8.43, 19.56], [1.98, 9.85, 21.06], [1.97, 7.05, 21.0], [0.02, 8.46, 22.38], [2.08, 5.63, 22.33], [3.95, 5.66, 22.41], [1.98, 7.12, 23.78], [1.95, 9.97, 24.01], [4.02, 5.67, 25.27], [2.1, 8.35, 25.12], [3.93, 8.54, 25.23], [1.96, 7.0, 26.49], [1.95, 4.56, 40.87], [3.97, 6.43, 40.45], [3.97, 4.56, 38.86], [1.96, 6.43, 38.28], [3.97, 4.55, 36.11], [1.95, 6.43, 35.55], [1.95, 4.55, 33.96], [3.97, 6.43, 33.39], [1.96, 4.55, 31.19], [3.97, 6.4, 30.61], [3.98, 4.58, 28.98], [1.96, 6.58, 28.42], [1.95, 8.31, 40.87], [3.97, 10.18, 40.45], [3.97, 8.3, 38.86], [1.96, 10.18, 38.28], [3.97, 8.3, 36.11], [1.95, 10.18, 35.55], [1.95, 8.3, 33.96], [3.97, 10.18, 33.39], [1.96, 8.28, 31.25], [3.97, 10.17, 30.72], [3.98, 8.35, 29.17], [1.96, 10.16, 28.66], [1.95, 0.81, 40.87], [3.97, 2.68, 40.45], [3.97, 0.81, 38.86], [1.96, 2.68, 38.28], [3.97, 0.8, 36.11], [1.95, 2.68, 35.55], [1.95, 0.81, 33.96], [3.97, 2.68, 33.39], [1.96, 0.83, 31.23], [3.97, 2.71, 30.6], [3.97, 0.73, 29.14], [1.95, 2.56, 28.42]], "relaxed_positions_A": [[1.97, 1.4, 7.13], [4.04, 11.24, 8.15], [2.06, 2.59, 8.39], [3.96, 2.93, 8.31], [1.96, 4.35, 9.63], [1.98, 1.46, 9.8], [0.02, 2.79, 11.15], [2.1, 11.16, 11.1], [3.95, 11.24, 11.1], [1.97, 1.41, 12.53], [1.97, 4.22, 12.53], [0.01, 0.0, 13.93], [2.09, 2.81, 13.93], [3.95, 2.81, 13.93], [1.97, 4.22, 15.34], [1.97, 1.41, 15.34], [0.01, 2.81, 16.75], [2.09, 0.0, 16.75], [3.95, 0.0, 16.75], [1.97, 1.41, 18.15], [1.97, 4.22, 18.15], [0.01, 0.0, 19.56], [2.09, 2.81, 19.56], [3.95, 2.81, 19.56], [1.98, 4.23, 21.01], [1.97, 1.41, 20.99], [0.01, 2.83, 22.29], [2.09, 11.2, 22.38], [3.94, 0.02, 22.44], [1.96, 1.44, 23.79], [1.93, 4.38, 23.89], [4.04, 0.12, 25.35], [2.09, 2.8, 24.96], [3.93, 2.95, 25.03], [1.9, 1.95, 26.58], [1.97, 7.02, 7.13], [4.04, 5.62, 8.15], [2.06, 8.22, 8.39], [3.96, 8.55, 8.31], [1.96, 9.98, 9.63], [1.98, 7.08, 9.8], [0.02, 8.41, 11.15], [2.1, 5.54, 11.1], [3.95, 5.61, 11.1], [1.97, 7.03, 12.53], [1.97, 9.84, 12.53], [0.01, 5.62, 13.93], [2.09, 8.43, 13.93], [3.95, 8.43, 13.93], [1.97, 9.84, 15.34], [1.97, 7.03, 15.34], [0.01, 8.43, 16.75], [2.09, 5.62, 16.75], [3.95, 5.62, 16.75], [1.97, 7.03, 18.15], [1.97, 9.84, 18.15], [0.01, 5.62, 19.56], [2.09, 8.43, 19.56], [3.95, 8.43, 19.56], [1.98, 9.84, 21.04], [1.97, 7.04, 20.98], [0.01, 8.46, 22.39], [2.08, 5.65, 22.34], [3.95, 5.66, 22.4], [1.96, 7.13, 23.76], [1.95, 9.97, 23.95], [4.02, 5.68, 25.25], [2.11, 8.34, 25.15], [3.92, 8.54, 25.22], [1.96, 6.97, 26.49], [1.94, 4.55, 40.92], [3.96, 6.43, 40.49], [3.96, 4.55, 38.91], [1.94, 6.42, 38.33], [3.96, 4.55, 36.16], [1.94, 6.43, 35.59], [1.94, 4.55, 34.0], [3.96, 6.42, 33.44], [1.94, 4.56, 31.2], [3.96, 6.41, 30.64], [3.96, 4.57, 28.98], [1.94, 6.58, 28.42], [1.94, 8.3, 40.92], [3.96, 10.18, 40.49], [3.96, 8.3, 38.91], [1.94, 10.17, 38.33], [3.96, 8.3, 36.16], [1.94, 10.17, 35.59], [1.94, 8.3, 34.0], [3.96, 10.17, 33.44], [1.94, 8.29, 31.26], [3.96, 10.17, 30.75], [3.96, 8.35, 29.13], [1.94, 10.16, 28.69], [1.94, 0.8, 40.92], [3.96, 2.68, 40.49], [3.96, 0.8, 38.91], [1.94, 2.68, 38.33], [3.96, 0.8, 36.16], [1.94, 2.68, 35.59], [1.94, 0.8, 34.0], [3.96, 2.68, 33.44], [1.94, 0.81, 31.25], [3.96, 2.7, 30.63], [3.95, 0.74, 29.13], [1.93, 2.55, 28.44]], "largest_force_eV_per_A": 0.038}, "notes_on_the_results": {"warnings": ["BaTiO₃'s bare levels, and so the dipole, are those of its partly filled plane, and may be far from a real surface's. So may the line-up, where the crystals hardly bond.", "The Fermi level has reached r²SCAN's own conduction band, whose carriers hold it back, so the barriers are less sure. The edges are read just behind the relaxed atoms."]}, "run_times": ["structure search with the learned potential PET-MAD and D3 (106 atoms): 173 s on 16 vCPUs (AMD EPYC).", "r²SCAN+rVV10 potentials and edges of a bulk crystal in our DFT code (5 atoms): 7 s on 16 vCPUs (Intel Xeon).", "HSE06 band edges of a bulk crystal in our DFT code (5 atoms): 14 s on 16 vCPUs (Intel Xeon).", "r²SCAN+rVV10 relaxation of a slab in our DFT code, 3 runs (36 to 106 atoms): 28 to 303 s each on 16 vCPUs (AMD EPYC, Intel Xeon).", "r²SCAN+rVV10 single point of a slab in our DFT code, 3 runs (36 to 106 atoms): 25 to 365 s each on 16 vCPUs (AMD EPYC)."]}